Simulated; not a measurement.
{"series": "Core-level shifts of the host's atoms around an interstitial guest next to an interstitial O in hexagonal La₂O₃", "what_changes": "the guest and the charge, and with them at times the shape or the kind of site", "about": "These values are gathered from the members' own records, and the series may have further members that aren't given here. A pair of members is compared in the methods that have both. The methods disagree on it if two put it in opposite orders, each by more than any stated margin, and it's otherwise too close to tell if one is within that margin. Signs are counted likewise. A percentage is null where the mean size is within the margin. Agreement between methods doesn't show that they're right.", "quantities": [{"quantity": "the O 1s shift of any O that is bonded to H, or else of the defect's own O, or else of the one whose bonds it changes most, or if our count of bonds finds none, of the one within 5.5 Å that has the largest initial-state shift, against its own site in the perfect crystal (or, if it's on none, the mean of the sites), in eV", "methods_and_checks": ["Each is a ΔSCF shift in VASP, with a whole core hole, on r²SCAN's structure in a cell of 120 sites, and is positive for a higher binding energy. A small v is a vacancy. This method missed its lab check: r²SCAN's shifts of hosts' atoms were a mean 56% off those measured for the same bonds at surfaces, at interfaces and in films, mostly too large at charged defects and too small at neutral ones, and its shifts of guests were 89% off. That of Si–H in silicon had the wrong sign, and no metal's line was checked."], "members": [{"member": "H_i–O_i(+1)", "note": "The O is on or near a site of its own, 1.0 Å from the nearest part of the defect, and has 1 H at 0.98 Å, 6 La at 2.74 to 2.99 Å and 1 O at 3.40 Å. The site of O that holds O and O is of kind 1 of 2, which has 6 La at 2.73 Å in the perfect crystal.", "r²SCAN": 2.96, "HSE06": 3.0, "PBEsol": 2.67}, {"member": "H_i–O_i(-1)", "note": "The O is part of the defect itself, on no site of O's own or sharing one, and has 1 H at 1.19 Å, 3 La at 2.28 to 2.36 Å and 2 O at 2.33 to 2.55 Å. The empty site of O is of kind 1 of 2, which has 6 La at 2.73 Å in the perfect crystal.", "r²SCAN": 0.15, "HSE06": 0.1, "PBEsol": 0.11}], "agreement": {"margin": 0.1, "all methods": {"on_each_member's_sign": {"agree": 1, "disagree": 0, "too_close_to_tell": 1}, "on_each_pair's_order": {"agree": 1, "disagree": 0}}, "HSE06 against r²SCAN": {"on_each_member's_sign": {"agree": 1, "disagree": 0, "too_close_to_tell": 1}, "on_each_pair's_order": {"agree": 1, "disagree": 0}, "mean_difference": -0.005, "mean_absolute_difference_as_percent_of_the_mean_size": 2.9, "mean_absolute_difference_in_changes_between_members_as_percent_of_their_mean_size": 3.2}, "PBEsol against r²SCAN": {"on_each_member's_sign": {"agree": 2, "disagree": 0}, "on_each_pair's_order": {"agree": 1, "disagree": 0}, "mean_difference": -0.165, "mean_absolute_difference_as_percent_of_the_mean_size": 10.6, "mean_absolute_difference_in_changes_between_members_as_percent_of_their_mean_size": 8.9}}}]}